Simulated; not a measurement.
{"formula": "Gd3BiO7", "space_group": "Cmcm", "property": "magnetic ordering temperature, exchange couplings and magnons", "method": {"name": "r²SCAN fit to collinear orders' energies, with a classical Monte Carlo", "program": "The DFT code and UppASD 6.0.2", "known_error": "Our tests had too few crystals with such spins to give its error."}, "notes": ["These values belong to the calculated collinear order, which may well not be the real one, and another order would have others.", "The couplings are from the energies of collinear orders, with the relaxed crystal held. 24 runs were made, in cells of up to 44 atoms. The k-meshes have 16 to 36 points.", "The model leaves out anisotropy, which can hold a collinear order against a small gain.", "The Curie–Weiss temperature is much rougher than an ordering temperature, and can have the wrong sign where couplings compete.", "A coupling's neighbours are the number of such pairs that an atom of its first site has, on average.", "With the same couplings, quantum spins S would have mean-field and Curie–Weiss temperatures (S + 1)/S times as large as these classical ones.", "The model leaves out the spins' dipolar energy, which matters where they order at a few kelvin.", "An element's sites are numbered as they come in the structure.", "The values leave out spin–orbit coupling.", "The remaining notes are on the crystal's structure and ground state.", "The gap in r²SCAN is typically 20 to 30% too narrow, by our tests.", "r²SCAN can choose the wrong magnetic order, or give one to a crystal that really has none."], "caution": "The crystal's structure or ground state is in some doubt; see the notes after the results.", "values": {"neel_temperature_K": null, "mean_field_temperature_K": null, "curie_weiss_temperature_K": -15, "model_keeps_the_order": false, "magnon_bandwidth_meV": null, "mean_spins_with_what_they_induce_μB": {"Gd1": 7.0, "Gd2": 7.0}, "chief_couplings": [{"pair": "Gd2–Gd2", "distance_Å": 3.56, "neighbours": 1, "spins": "opposed", "J_meV": -0.92}, {"pair": "Gd2–Gd2", "distance_Å": 3.87, "neighbours": 2, "spins": "opposed", "J_meV": -0.26}, {"pair": "Gd2–Gd2", "distance_Å": 4.04, "neighbours": 1, "spins": "opposed", "J_meV": -0.55}, {"pair": "Gd2–Gd2", "distance_Å": 5.39, "neighbours": 2, "spins": "opposed", "J_meV": -0.02}, {"pair": "Gd2–Gd2", "distance_Å": 5.42, "neighbours": 4, "spins": "parallel", "J_meV": -0.01}, {"pair": "Gd2–Gd2", "distance_Å": 6.37, "neighbours": 2, "spins": "parallel", "J_meV": -0.04}, {"pair": "Gd2–Gd2", "distance_Å": 6.59, "neighbours": 2, "spins": "parallel", "J_meV": -0.02}, {"pair": "Gd1–Gd2", "distance_Å": 3.77, "neighbours": 4, "spins": "half opposed", "J_meV": -0.45}, {"pair": "Gd1–Gd2", "distance_Å": 3.87, "neighbours": 4, "spins": "half opposed", "J_meV": -0.32}, {"pair": "Gd1–Gd2", "distance_Å": 6.42, "neighbours": 4, "spins": "half opposed", "J_meV": -0.01}, {"pair": "Gd1–Gd2", "distance_Å": 6.76, "neighbours": 4, "spins": "half opposed", "J_meV": -0.01}, {"pair": "Gd1–Gd1", "distance_Å": 3.85, "neighbours": 2, "spins": "opposed", "J_meV": -0.53}, {"pair": "Gd1–Gd1", "distance_Å": 6.59, "neighbours": 4, "spins": "parallel", "J_meV": 0.01}]}, "structure": {"cell": {"a": 7.6, "b": 10.774, "c": 7.704}, "sites": [["Gd", "4a", 0, 0, 0], ["Gd", "8g", 0.2342, 0.2648, 0.25], ["Bi", "4b", 0, 0.5, 0], ["O", "4c", 0, 0.1366, 0.25], ["O", "4c", 0, 0.4202, 0.25], ["O", "4c", 0, 0.8698, 0.25], ["O", "16h", 0.2052, 0.3744, 0.5298]], "relaxed_in": "r²SCAN", "starting_structure": "a guess, made by putting other elements into another crystal's structure, and relaxing or resizing it with learned potentials"}, "ground_state": {"method": "r²SCAN", "program": "dft", "energy_above_hull_meV_per_atom": 7, "magnetic_order": "antiferromagnetic", "kind_of_order_is_decided_in_this_method": false}, "notes_on_the_results": {"notes": ["They are fitted to E = −Σ J e·e over pairs of unit vectors, so a positive J favours parallel spins. There are 16 couplings, out to 6.8 Å, which take in those of longer bonds. Of the couplings, 3 are too small to tell from none, and taken as none. The fit misses the energies by 0.01 meV per spin, where those energies span 2.8 meV per spin.", "All of one atom's couplings add up to: Gd1 +1.11, Gd2 +1.89 meV. In such a sum each counts as positive where it favours this order. In the model, parallel spins lie 2.8 meV per spin above this order, with the structure held.", "Cooled in UppASD, the model ends in another collinear order, 0.05 meV per spin below this order. That gain is 5.8% of the cooled state's energy. In that state the Gd1–Gd2 pairs at 3.77 Å that are opposed in this order have a mean cosine of 0.00, and the Gd1–Gd2 pairs at 3.77 Å that are parallel in this order have a mean cosine of 0.00.", "In a classical Monte Carlo (UppASD) the cooled state orders at 3.7 K, against 7.9 K in mean field. Since that state isn't the collinear order that was calculated, neither of its temperatures is given as a value.", "The remaining notes are on the crystal's structure and ground state.", "The crystal lies 7 meV per atom above another structure of this formula, one built by analogy with a form of Gd₃TaO₇, in space group P-1.", "The magnetic order is undecided, since the lowest states are too close to rank with confidence."]}, "run_times": {"this_property": ["r²SCAN single point, 4 runs (22 atoms, 36 k-points, spin-polarised): 22 to 48 s each on 4 vCPUs (AMD EPYC), summing to 2.3 min.", "r²SCAN single point, 20 runs (spin-polarised): from 9 s (22 atoms, 36 k-points) to 34 s (44 atoms, 18 k-points) on 16 vCPUs, summing to 6.8 min.", "UppASD, classical Heisenberg Monte Carlo temperature scan with the model's ground state (6 spins and 66 couplings per cell, supercells of some thousands of spins): 22 s on 16 vCPUs (Intel Xeon).", "Together these used 2.1 vCPU-hours."]}}